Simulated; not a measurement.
{"material": "Pm-3m PrMg(111) on P6₃/mmc InSe(0001)", "family": "metals on semiconductors and insulators", "design": {"substrate": "InSe", "film": "PrMg", "fit": 1}, "method": "One abrupt interface between two stoichiometric slabs in vacuum, at 0 K, with the film strained to the substrate. Indices are on the axes of each space group's standard setting. Each crystal was relaxed beforehand in r²SCAN+rVV10 in VASP. The learned potential PET-MAD ranked its faces and endings, and with D3 chose the arrangement, and but for magnetic metals and some other magnets set the film's thinning and inner displacements and each slab's far face, which DFT holds as they are. r²SCAN+rVV10 in our DFT code (PAW, 480 eV, dipole correction) relaxed up to 6 Å on each side of the interface, and the same atoms of each slab alone, for up to three pairs of endings. The values are those of the pair with the highest work of separation less the cost of its two cuts, which is the potential's less what the bare slabs gain in DFT. Band edges are those of the unstrained bulk crystals in HSE06, plus any spin–orbit shift from r²SCAN in VASP, lined up by the atoms' potentials in each slab's middle, and followed to the interface along any field there.", "check_against_measurements": {"summary": "The barriers were compared with published measurements on 249 pairs, whatever face was measured and with a pair's two barriers related by its measured gap, and were 0.45 eV off for electrons and 0.53 for holes (root mean square), with the largest misses on wide gaps. Their differences between two substrates under one metal beat predicting none, though for electrons only narrowly without the gaps of over 5 eV, but those between two metals on one substrate didn't: they were 0.44 eV off against 0.38, though 70% of those measured at 0.2 eV or more had the right sign. The works were compared with those of 62 pairs, mostly from liquid drops on ceramics or glass and then raised by 28% (the median by which the solid metals' calculated surface energies exceed their liquids' measured surface tensions), and were 0.76 J/m² too high on average, most of all on nitrides, SiC and diamond, and their differences were worse than predicting none (1.04 against 0.54 J/m²). The dipole is unchecked. Where two metals' barriers were calculated to differ by 0.65 eV or more, the measured difference was typically a third of that, so a ranking of metals is the calculation's, and may not hold in real contacts. The 25 electron barriers that were calculated at 0.6 eV or less, with 1.5 eV or more for holes, were 0.5 eV too low on average. About a fifth of the library was added after this comparison: most of its magnets, ordered alloys and semimetals, every crystal of over 24 atoms, and those with Pr, Nd or a noble gas. Eleven electron barriers with those metals, seven of them Cr's, were then 0.77 eV off, or 0.43 without Cr on BN, which was 2.2 eV too low. Three more were stopped unfinished.", "properties": {"electron barrier": {"bar": "missed, with an error in a change of substrate of 0.63 eV, against a bar of 0.40 and 1.31 for predicting no change", "least_change_taken_as_resolved": "0.65 eV"}, "hole barrier": {"bar": "missed, with an error in a change of substrate of 0.80 eV, against a bar of 0.40 and 1.71 for predicting no change", "least_change_taken_as_resolved": "0.8 eV"}}, "failed": {"a barrier's change between two metals on one substrate": "an error of 0.44 eV, against a bar of 0.40 and 0.38 for predicting no change", "work of separation": "an error in a change of 1.04 J/m², against a bar of 0.45 and 0.54 for predicting no change"}}, "known_limit": "Against measurements of liquid metals on crystals with a gap, this method's works of separation did worse than predicting no change. They are those of ideal, clean faces, and can be many times the measured ones, above all on diamond, SiC and nitrides.", "warnings": ["The 4f electrons of Pr are held in the core, as for a trivalent atom, by pslibrary's PAW files with an added f projector that was set by agreement with VASP.", "Nothing tests how far the two crystals would react in time, or whether this interface could be grown. Other faces, endings or oxygen contents can give very different values."], "caution": "Some of these results are doubtful; see the notes after them.", "substrate": {"formula": "InSe", "space_group": "P6_3/mmc", "lattice_lengths_A": [4.026, 4.026, 16.911], "face": "(0001)", "cells_in_the_ending": 1, "outer_planes_before_relaxing": "Se, In at 1.3 Å", "on_the_relaxed_bare_face": "each element's outermost atom lies at a depth of 0.0 Å for Se and 1.3 Å for In", "hse06_gap_eV": 1.12, "r2scan_rvv10_gap_without_spin_orbit_coupling_eV": 0.81, "spin_orbit_coupling_included": true, "bare_ionisation_energy_eV": 5.69, "bare_electron_affinity_eV": 4.57}, "film": {"formula": "PrMg", "space_group": "Pm-3m", "lattice_lengths_A": [3.909, 3.909, 3.909], "face": "(111)", "cells_in_the_ending": 1, "outer_planes_before_relaxing": "Mg, Pr at 1.1 Å, Mg at 2.3 Å", "on_the_relaxed_bare_face": "each element's outermost atom lies at a depth of 0.0 Å for Mg and 1.1 Å for Pr", "note": "The lattice lengths are the unstrained crystal's, and the bare levels the strained film's.", "bare_work_function_eV": 3.47}, "fit": "4 cells of PrMg(111) on 7 of InSe(0001), with [01-1] along [5-4-10], in 98.2 Å² and 132 atoms; the film is strained by −3.7% and −3.7% in the plane and +1.9% along its normal", "values": {"electron_barrier_eV": 0.55, "hole_barrier_eV": 0.57, "work_of_separation_J_per_m2": 1.52, "shortest_distance_across_A": 2.51, "interface_dipole_eV": -1.65}, "standard_errors": {}, "definitions": {"electron_barrier_eV": "The substrate's conduction edge less the Fermi level.", "hole_barrier_eV": "The Fermi level less the substrate's valence edge.", "work_of_separation_J_per_m2": "The energy to part the interface into two relaxed slabs, with the film still strained.", "shortest_distance_across_A": "The shortest distance between an atom of the substrate and one of the film.", "interface_dipole_eV": "How far joining raises the film's levels against the substrate's, from where a common vacuum level puts them."}, "search": ["the learned potential PET-MAD, with D3's dispersion, relaxed 32 placings of 2 pairs of endings, and has a work of separation of 1.74 J/m² for this one", "InSe ends, before relaxing and in one cell of its face, in Se, In at 1.3 Å", "PrMg ends, before relaxing and in one cell of its face, in Mg, Pr at 1.1 Å, Mg at 2.3 Å", "the potential has no spin, and was given La in place of Pr"], "other_endings": [], "bonding": "shortest distance across 2.51 Å (Mg–Se, the film's atom first); contacts within 1.17 times their covalent radii and 0.7 Å of both atoms' shortest: Mg–Se 15.3 per nm² at 2.51–3.03 Å, Pr–Se 13.2 per nm² at 2.91–3.29 Å, Pr–In 1.0 per nm² at 3.51 Å", "structure": {"cell_A": [[-2.013, 10.459, 0.0], [-8.051, -6.973, 0.0], [0.0, 0.0, 50.4]], "symbols": "Se In In Se Se In In Se Se In In Se Se In In Se Se In In Se Se In In Se Se In In Se Se In In Se Se In In Se Se In In Se Se In In Se Se In In Se Se In In Se Se In In Se Se In In Se Se In In Se Se In In Se Se In In Se Se In In Se Se In In Se Se In In Se Pr Mg Pr Mg Pr Mg Pr Mg Pr Mg Pr Mg Pr Mg Pr Mg Pr Mg Pr Mg Pr Mg Pr Mg Pr Mg Pr Mg Pr Mg Pr Mg Pr Mg Pr Mg Pr Mg Pr Mg Pr Mg Pr Mg Pr Mg Pr Mg", "substrate_atoms": 84, "positions_from_the_learned_potential_A": [[-6.03, -1.16, 6.72], [-4.02, -2.32, 7.99], [-4.03, -2.32, 10.79], [-6.04, -1.16, 12.05], [-4.03, -2.32, 15.18], [-6.04, -1.16, 16.45], [-6.04, -1.16, 19.24], [-4.03, -2.32, 20.51], [-6.04, -1.16, 23.64], [-4.01, -2.33, 24.87], [-4.09, -3.5, 27.45], [-5.44, -2.02, 29.34], [-8.04, 2.33, 6.72], [-6.03, 1.17, 7.99], [-6.04, 1.16, 10.79], [-8.05, 2.32, 12.05], [-6.04, 1.16, 15.18], [-8.05, 2.32, 16.45], [-8.05, 2.32, 19.24], [-6.04, 1.16, 20.51], [-8.05, 2.32, 23.64], [-6.05, 1.16, 25.0], [-7.95, 1.36, 27.34], [-7.98, 0.68, 30.14], [-4.02, 2.33, 6.72], [-2.01, 1.17, 7.99], [-2.01, 1.16, 10.79], [-4.03, 2.32, 12.05], [-2.01, 1.16, 15.18], [-4.03, 2.32, 16.45], [-4.03, 2.32, 19.24], [-2.01, 1.16, 20.51], [-4.03, 2.32, 23.64], [-2.02, 1.2, 24.95], [-0.58, -0.05, 27.27], [-2.46, 0.04, 29.35], [-6.03, 5.82, 6.72], [-4.02, 4.66, 7.99], [-4.03, 4.65, 10.79], [-6.04, 5.81, 12.05], [-4.03, 4.65, 15.18], [-6.04, 5.81, 16.45], [-6.04, 5.81, 19.24], [-4.03, 4.65, 20.51], [-6.04, 5.81, 23.64], [-4.05, 4.67, 25.02], [-4.05, 2.44, 27.28], [-5.12, 3.28, 30.23], [-8.04, -4.64, 6.72], [-8.05, 4.66, 7.99], [-8.05, 4.65, 10.79], [-8.05, -4.65, 12.05], [-8.05, 4.65, 15.18], [-8.05, -4.65, 16.45], [-8.05, -4.65, 19.24], [-8.05, 4.65, 20.51], [-8.05, -4.65, 23.64], [-8.06, 4.65, 24.91], [-7.25, 4.27, 27.72], [-8.87, 4.4, 30.22], [-2.01, 5.82, 6.72], [-8.05, -2.32, 7.99], [-8.05, -2.32, 10.79], [-2.01, 5.81, 12.05], [-8.05, -2.32, 15.18], [-2.01, 5.81, 16.45], [-2.01, 5.81, 19.24], [-8.05, -2.32, 20.51], [-2.01, 5.81, 23.64], [-8.05, -2.3, 24.9], [-7.94, -4.07, 27.2], [-1.33, 3.94, 29.67], [-2.01, -1.16, 6.72], [-2.01, 8.14, 7.99], [-2.01, 8.13, 10.79], [-2.01, -1.16, 12.05], [-2.01, 8.13, 15.18], [-2.01, -1.16, 16.45], [-2.01, -1.16, 19.24], [-2.01, 8.13, 20.51], [-2.01, -1.16, 23.64], [-2.01, 8.16, 24.93], [-2.07, 5.74, 27.18], [-3.97, 6.94, 29.26], [-7.3, -5.35, 43.68], [-1.26, 3.95, 42.38], [-6.3, -2.44, 41.47], [-7.3, -5.34, 40.31], [-1.27, 3.96, 39.0], [-6.3, -2.43, 37.88], [-7.31, -5.34, 36.73], [-1.26, 3.97, 36.06], [-6.56, -2.51, 34.26], [-7.18, -5.67, 33.04], [-1.29, 3.95, 33.09], [-7.48, -1.83, 30.76], [-4.28, 3.36, 43.68], [-6.29, 5.69, 42.38], [-3.28, 6.27, 41.47], [-4.28, 3.37, 40.31], [-6.3, 5.7, 39.0], [-3.28, 6.28, 37.88], [-4.29, 3.38, 36.73], [-6.24, 5.82, 35.09], [-3.09, 6.08, 34.29], [-4.64, 3.4, 33.01], [-6.45, 6.12, 30.88], [-3.26, 5.08, 30.81], [-8.3, -0.12, 43.68], [-2.27, 9.18, 42.38], [-7.3, 2.79, 41.47], [-8.31, -0.11, 40.31], [-2.27, 9.19, 39.0], [-7.31, 2.8, 37.88], [-8.31, -0.11, 36.73], [-2.4, 9.17, 35.08], [-7.3, 2.79, 34.83], [-8.11, 0.18, 33.05], [-2.63, 8.86, 31.05], [-7.32, 2.76, 31.53], [-3.27, -1.87, 43.68], [-5.29, 0.46, 42.38], [-2.27, 1.04, 41.47], [-3.28, -1.86, 40.31], [-5.29, 0.47, 39.0], [-2.27, 1.06, 37.88], [-3.28, -1.85, 36.73], [-5.23, 0.35, 35.06], [-2.21, 1.31, 34.31], [-3.27, -1.89, 33.44], [-4.86, 0.33, 31.04], [-1.31, 1.7, 30.83]], "relaxed_positions_A": [[-6.03, -1.16, 6.72], [-4.02, -2.32, 7.99], [-4.03, -2.32, 10.79], [-6.04, -1.16, 12.05], [-4.03, -2.32, 15.18], [-6.04, -1.16, 16.45], [-6.04, -1.16, 19.24], [-4.03, -2.32, 20.51], [-6.04, -1.16, 23.64], [-4.01, -2.32, 24.86], [-4.05, -3.56, 27.36], [-5.52, -2.02, 29.09], [-8.04, 2.33, 6.72], [-6.03, 1.17, 7.99], [-6.04, 1.16, 10.79], [-8.05, 2.32, 12.05], [-6.04, 1.16, 15.18], [-8.05, 2.32, 16.45], [-8.05, 2.32, 19.24], [-6.04, 1.16, 20.51], [-8.05, 2.32, 23.64], [-6.03, 1.14, 24.98], [-7.85, 1.36, 27.31], [-8.01, 0.62, 30.04], [-4.02, 2.33, 6.72], [-2.01, 1.17, 7.99], [-2.01, 1.16, 10.79], [-4.03, 2.32, 12.05], [-2.01, 1.16, 15.18], [-4.03, 2.32, 16.45], [-4.03, 2.32, 19.24], [-2.01, 1.16, 20.51], [-4.03, 2.32, 23.64], [-2.02, 1.22, 24.98], [-0.55, -0.04, 27.25], [-2.55, -0.01, 29.24], [-6.03, 5.82, 6.72], [-4.02, 4.66, 7.99], [-4.03, 4.65, 10.79], [-6.04, 5.81, 12.05], [-4.03, 4.65, 15.18], [-6.04, 5.81, 16.45], [-6.04, 5.81, 19.24], [-4.03, 4.65, 20.51], [-6.04, 5.81, 23.64], [-4.07, 4.67, 25.02], [-4.06, 2.36, 27.2], [-5.14, 3.3, 30.2], [-8.04, -4.64, 6.72], [-8.05, 4.66, 7.99], [-8.05, 4.65, 10.79], [-8.05, -4.65, 12.05], [-8.05, 4.65, 15.18], [-8.05, -4.65, 16.45], [-8.05, -4.65, 19.24], [-8.05, 4.65, 20.51], [-8.05, -4.65, 23.64], [-8.05, 4.66, 24.92], [-7.12, 4.2, 27.65], [-8.97, 4.4, 30.23], [-2.01, 5.82, 6.72], [-8.05, -2.32, 7.99], [-8.05, -2.32, 10.79], [-2.01, 5.81, 12.05], [-8.05, -2.32, 15.18], [-2.01, 5.81, 16.45], [-2.01, 5.81, 19.24], [-8.05, -2.32, 20.51], [-2.01, 5.81, 23.64], [-8.05, -2.31, 24.94], [-7.74, -4.02, 27.36], [-1.38, 3.92, 29.7], [-2.01, -1.16, 6.72], [-2.01, 8.14, 7.99], [-2.01, 8.13, 10.79], [-2.01, -1.16, 12.05], [-2.01, 8.13, 15.18], [-2.01, -1.16, 16.45], [-2.01, -1.16, 19.24], [-2.01, 8.13, 20.51], [-2.01, -1.16, 23.64], [-1.99, 8.15, 24.96], [-2.07, 5.75, 27.19], [-3.98, 6.96, 29.17], [-7.34, -5.4, 43.6], [-1.3, 3.9, 42.29], [-6.34, -2.49, 41.38], [-7.35, -5.39, 40.23], [-1.31, 3.91, 38.91], [-6.34, -2.48, 37.79], [-7.35, -5.39, 36.64], [-1.3, 3.91, 35.89], [-6.41, -2.46, 34.22], [-7.21, -5.63, 33.03], [-1.32, 3.96, 32.88], [-7.42, -1.89, 30.73], [-4.32, 3.31, 43.6], [-6.33, 5.64, 42.29], [-3.32, 6.22, 41.38], [-4.33, 3.32, 40.23], [-6.34, 5.65, 38.91], [-3.32, 6.23, 37.79], [-4.33, 3.33, 36.64], [-6.33, 5.72, 35.14], [-3.28, 6.19, 34.27], [-4.67, 3.36, 33.0], [-6.58, 6.2, 30.76], [-3.35, 5.16, 30.81], [-8.35, -0.17, 43.6], [-2.31, 9.13, 42.29], [-7.35, 2.74, 41.38], [-8.35, -0.16, 40.23], [-2.32, 9.14, 38.91], [-7.35, 2.75, 37.79], [-8.35, -0.16, 36.64], [-2.39, 9.14, 35.16], [-7.35, 2.73, 34.73], [-8.2, 0.14, 33.03], [-2.66, 8.82, 30.98], [-7.36, 2.74, 31.44], [-3.31, -1.92, 43.6], [-5.33, 0.41, 42.29], [-2.31, 0.99, 41.38], [-3.32, -1.91, 40.23], [-5.33, 0.42, 38.91], [-2.32, 1.0, 37.79], [-3.32, -1.9, 36.64], [-5.29, 0.37, 35.21], [-2.3, 1.09, 34.28], [-3.33, -1.9, 33.29], [-4.89, 0.33, 30.93], [-1.44, 1.62, 30.8]], "largest_force_eV_per_A": 0.041}, "notes_on_the_results": {"warnings": ["The joined cell has rearranged, moving an atom of Se in InSe by 2.9 Å and an atom of Pr in PrMg by 1.4 Å, and another search could end elsewhere.", "The crystals have begun to react or mix, and the values include that. These atoms have lost at least half of their shortest bonds to their own crystal, and are bonded to the other: 4 Se of InSe (from In to Mg).", "In the joined cell, through much of the slab of PrMg, some distances between neighbours have changed by about 0.3 Å beyond any strain, so it may no longer have the structure that is named."]}, "run_times": ["structure search with the learned potential PET-MAD and D3 (132 atoms): 304 s on 16 vCPUs (AMD EPYC).", "r²SCAN+rVV10 potentials and edges of a bulk crystal in our DFT code (8 atoms): 8 s on 16 vCPUs (Intel Xeon).", "HSE06 band edges of a bulk crystal in our DFT code (8 atoms): 14 s on 16 vCPUs (Intel Xeon).", "r²SCAN+rVV10 relaxation of a slab in our DFT code, 3 runs (48 to 132 atoms): 50 to 1,314 s each on 16 vCPUs (AMD EPYC, Intel Xeon).", "r²SCAN+rVV10 single point of a slab in our DFT code (132 atoms): 331 s on 60 vCPUs (Intel Xeon).", "r²SCAN+rVV10 single point of a slab in our DFT code, 2 runs (48 to 84 atoms): 62 to 134 s each on 16 vCPUs (AMD EPYC, Intel Xeon)."]}